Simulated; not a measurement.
{"property": "binding of a point defect to a dislocation", "host": "Nb", "host_structure": "bcc", "dislocation": "1/2⟨111⟩ 71° mixed dislocation", "burgers_vector": "1/2⟨111⟩, 2.83 Å long", "line": "⟨111⟩", "glide_plane": "{110}", "defect": "interstitial N", "series": ["Interstitials at the 1/2⟨111⟩ 71° mixed dislocation in Nb, by defect", "Interstitial N at the dislocations of Nb, by dislocation", "Interstitial N at the 1/2⟨111⟩ 71° mixed dislocation in bcc elements, by host"], "definition": "The defect's energy in the perfect crystal less that at its best place found at the core, each over the same cell without it, so that a positive value means attraction. The defect is defined by the atoms added and removed, and may take any shape.", "cell": "A periodic cell of 414 atoms, 8.5 Å long along the line, has two straight dislocations of opposite sign. Each lies 19 Å from the nearest other, and the cell was strained to cancel its mean normal stresses across the line, which leaves shear stresses of up to 0.2 GPa. One dislocation takes the defect.", "method": "Plane-wave PAW DFT in our DFT code, at 0 K, with no vibrations or spin–orbit coupling. Every run has a cutoff of 330 eV (the middle of its fade, and below the program's default for many elements) and Gaussian smearing of 0.25 eV. PBEsol relaxed the structures, at its own lattice. The values in r²SCAN and RPBE are single points on those, scaled to each one's own volume. Each supercell's energy follows our DFT code's search for lower electronic states, magnetic ones included. The reference is a perfect supercell of 216 atoms with the same length along the line. Forces are under 0.02 eV/Å, with the atoms over 11 Å across the line from the defect held, on a 1×1×2 k-mesh that is shifted by a quarter step. Half-shifted meshes of 2×2×7 and 3×3×7 in the two cells, run from the same moments with no new search, change PBEsol's binding by +0.02 eV, which is added to each method's value. They also decide between places within 0.08 eV.", "search": "At the core the learned potential PET-MAD made 88 relaxations, from unlike hollows and other places and from random leaps. DFT relaxed 4 structures: the lowest of those. The perfect crystal was searched likewise, with 1 in DFT.", "known_errors": "This kind of calculation narrowly missed its check against measurements. r²SCAN gave 9 of 13 bindings within a factor of 1.5 (median error 18%), while H in Al, N in Fe, O in Ta and Ag in Al were 36 to 70% too weak. Differences between like cases had 13 of 16 signs right, but a median error of 53%, where 50% was allowed. That covers only the hosts Al, Fe, Ni, Cu, Ag, Ta and W. In a test with embedded-atom potentials, this cell bound a vacancy 14% more strongly in W and 15% more strongly in Fe than a cell over twice as wide. In 5 DFT repeats, a line at least half as long again changed the binding by 0.015 eV (3%) on average. In 11 random cases, a search twice as wide and from another seed changed none by over 0.03 eV (3%). On nine bindings in Al, Cu, Mo and W, eight of them in smaller cells, r²SCAN in VASP differed by 0.012 eV (2%) on average, and by at most 0.035 eV (9%). On 27 in Al, Nb and Ta it differed by 0.029 eV (4%) on average, and most for Fe, whose moments differed too: by 0.12 eV (14%) in Ta, and by 0.23 eV in Nb, where our DFT code found no binding. In 58 tests of r²SCAN, PBEsol and RPBE on small cells, these settings gave forces within 0.5% of those at 600 eV with the default cores.", "binding_energy_eV": {"PBEsol": 0.25, "r²SCAN": 0.19, "RPBE": 0.23}, "agreement": "All find attraction. They span 0.06 eV, or 27% of their mean size.", "by_place": {"about": "PBEsol's binding at each unlike place that it relaxed, on the relaxations' mesh, plus the finer meshes' change of the best place's binding. So the other rows can be 0.1 eV off.", "columns": ["x from the core's middle (Å)", "y", "the clean site's volume (% over the crystal's)", "nearest atoms", "binding (eV)"], "rows": [[-2.6, 0.8, 3.0, "6 Nb at 2.08–2.24 Å", 0.25], [3.0, 1.9, 4.7, "6 Nb at 2.06–2.27 Å", 0.12], [-0.7, 2.9, 6.6, "6 Nb at 2.05–2.30 Å", 0.05], [0.0, 0.7, 3.0, "6 Nb at 2.08–2.27 Å", 0.02]]}, "structures_in_PBEsol": {"about": "Of the main states. Atoms are given in Å from the guest, with z along the line, and at the core y normal to {110}. The crystal's nearest neighbours are 2.83 Å apart. An interstitial's clean site is the six nearest atoms of the clean cell. A Löwdin charge depends on its basis, and suits only a comparison of the two places.", "clean_core": {"atoms_unlike_the_crystal's_by_common_neighbour_analysis_in_2.83_ang_of_line": {"other": 4}}, "at_the_core": {"ang_from_the_core's_middle": 2.7, "side": "on the glide plane", "clean_site's_Voronoi_volume_percent_over_the_crystal's": 3.0, "nearest_atoms": "6 Nb at 2.08–2.24 Å", "host_atoms_that_moved_over_0.3_bonds": 0, "Lowdin_charge_e": -0.61, "moment_added_to_the_cell_muB": 0.0, "atoms": ["N 0.00 0.00 0.00", "Nb 1.27 1.11 1.22", "Nb -1.72 1.22 0.03", "Nb -1.06 -1.36 -1.22", "Nb 1.44 -1.54 -0.23", "Nb 1.01 1.02 -1.71", "Nb -0.90 -1.16 1.70", "Nb 1.49 -1.49 2.64", "Nb -0.20 3.39 -0.79", "Nb -1.82 1.24 -2.82", "Nb -1.79 1.27 2.88", "Nb 1.47 -1.48 -3.06", "Nb -3.47 -1.01 0.89", "Nb 0.09 -3.78 0.77", "Nb -0.20 3.39 2.07", "Nb 3.82 -1.44 0.74", "Nb -3.53 -1.02 -1.97", "Nb -0.95 -1.21 -3.94", "Nb 2.65 3.29 0.27", "Nb 1.14 1.06 3.95"]}, "in_the_perfect_crystal": {"nearest_atoms": "6 Nb at 2.02–2.21 Å", "host_atoms_that_moved_over_0.3_bonds": 0, "Lowdin_charge_e": -0.6, "moment_added_to_the_cell_muB": 0.0, "atoms": ["N 0.00 0.00 0.00", "Nb 0.82 1.43 1.18", "Nb -0.82 -1.42 -1.18", "Nb -0.64 -1.11 1.79", "Nb 0.64 1.12 -1.79", "Nb 1.91 -1.10 0.00", "Nb -1.92 1.11 0.00", "Nb 2.02 -1.14 2.84", "Nb 2.00 -1.18 -2.84", "Nb -2.00 1.18 2.84", "Nb -3.36 -1.17 0.91", "Nb 3.35 1.18 -0.91", "Nb -2.02 1.14 -2.84", "Nb 0.67 -3.49 0.91", "Nb -0.67 3.50 -0.91", "Nb 0.68 1.19 3.87", "Nb -2.05 -3.55 -0.03", "Nb -0.68 -1.18 -3.87", "Nb 2.05 3.56 0.03", "Nb 3.42 1.19 1.95", "Nb -3.42 -1.19 -1.95", "Nb 0.68 -3.55 -1.96", "Nb -0.68 3.56 1.96"]}}, "run_times": ["PBEsol relaxation of the host alone in the dipole's cell, with a search for lower electronic states, in our DFT code (414 atoms): 89 s on one H100.", "a search of a defect's sites and shapes, with the learned potential PET-MAD, 2 runs (216 to 414 atoms): 261 to 340 s each on 16 vCPUs (AMD EPYC).", "PBEsol relaxation of the defect in the dipole's cell, with a search for lower electronic states, in our DFT code, 4 runs (415 atoms): 84 to 93 s each on one H100.", "PBEsol single point of the host alone in the dipole's cell, on a finer mesh, in our DFT code (414 atoms): 35 s on one H100.", "PBEsol single point of the defect in the dipole's cell, on a finer mesh, in our DFT code (415 atoms): 36 s on one H100.", "r²SCAN single point of the defect in the dipole's cell, with a search for lower electronic states, in our DFT code (415 atoms): 135 s on one H100.", "r²SCAN single point of the host alone in the dipole's cell, with a search for lower electronic states, in our DFT code (414 atoms): 125 s on one H100.", "RPBE single point of the defect in the dipole's cell, with a search for lower electronic states, in our DFT code (415 atoms): 72 s on one H100.", "RPBE single point of the host alone in the dipole's cell, with a search for lower electronic states, in our DFT code (414 atoms): 71 s on one H100.", "PBEsol relaxation of the host alone in the perfect supercell, with a search for lower electronic states, in our DFT code (216 atoms): 707 s on 16 vCPUs (AMD EPYC).", "PBEsol relaxation of the defect in the perfect supercell, with a search for lower electronic states, in our DFT code (217 atoms): 29 s on one H100.", "PBEsol single point of the host alone in the perfect supercell, on a finer mesh, in our DFT code (216 atoms): 22 s on one H200.", "PBEsol single point of the defect in the perfect supercell, on a finer mesh, in our DFT code (217 atoms): 22 s on one H100.", "r²SCAN single point of the defect in the perfect supercell, with a search for lower electronic states, in our DFT code (217 atoms): 41 s on one H100.", "r²SCAN single point of the host alone in the perfect supercell, with a search for lower electronic states, in our DFT code (216 atoms): 1,597 s on 16 vCPUs (AMD EPYC).", "RPBE single point of the defect in the perfect supercell, with a search for lower electronic states, in our DFT code (217 atoms): 26 s on one H100.", "RPBE single point of the host alone in the perfect supercell, with a search for lower electronic states, in our DFT code (216 atoms): 891 s on 16 vCPUs (AMD EPYC)."]}